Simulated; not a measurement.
{"formula": "Y3RhZn2", "space_group": "Cmmm", "property": "plasma frequency and Fermi velocity", "method": {"name": "r²SCAN", "program": "The DFT code and BoltzTraP2 26.3.1", "known_error": "In our tests on 28 metals, its plasma frequencies missed the measured ones by 13% in the median and were mostly too high, most of all in the magnets Fe and FeSn, at 1.7 and 2.6 times the measured."}, "notes": ["BoltzTraP2 interpolated the bands from 2498 irreducible k-points. The sums over the Fermi surface are at 300 K, without spin–orbit coupling. The plasma frequency is Drude's, unscreened. All electrons are taken to have one mean free path λ, which isn't calculated. Correlations that make electrons heavier are left out."], "caution": "The crystal's structure or ground state is in some doubt; see the notes after the results.", "values": {"plasma_frequency_eV": 3.39, "rms_fermi_velocity_1e5_m_per_s": 4.17, "resistivity_times_mean_free_path_1e-16_ohm_m2": 18.9, "lowest_plasma_frequency_eV": 3.19, "highest_plasma_frequency_eV": 3.5, "resistivity_times_mean_free_path_along_best_axis_1e-16_ohm_m2": 17.5, "resistivity_times_mean_free_path_along_worst_axis_1e-16_ohm_m2": 21.3}, "structure": {"cell": {"a": 4.957, "b": 14.875, "c": 7.045}, "sites": [["Y", "4k", 0, 0, 0.2437], ["Y", "8n", 0, 0.3303, 0.2397], ["Rh", "4i", 0, 0.164, 0], ["Zn", "2b", 0.5, 0, 0], ["Zn", "2c", 0.5, 0, 0.5], ["Zn", "4j", 0, 0.1662, 0.5]], "relaxed_in": "r²SCAN", "starting_structure": "a guess, made by putting other elements into another crystal's structure, and relaxing or resizing it with learned potentials"}, "ground_state": {"method": "r²SCAN", "program": "dft", "energy_above_hull_meV_per_atom": 7, "magnetic_order": "none"}, "notes_on_the_results": {"notes": ["The plasma frequency is 3.50 eV along b, 3.46 along a and 3.19 along c, with a root mean square of 3.39. On their own k-mesh, these sums have 0.55 states per eV and atom at the Fermi level.", "The resistivity times λ is 17.5 × 10⁻¹⁶ Ω m² along a, 18.4 along b and 21.3 along c, with a harmonic mean of 18.9.", "The remaining notes are on the crystal's structure and ground state.", "Learned potentials relaxed some other structures of this formula and put them higher, and DFT didn't calculate them, so one may still be lower."]}, "run_times": {"this_property": ["r²SCAN single point with band energies, 10 runs (12 atoms, 200 k-points): from 10 s (bands at 168 k-points) to 42 s (bands at 1,249 k-points) on 16 vCPUs (AMD EPYC), summing to 4.0 min.", "BoltzTraP2, band interpolation and Boltzmann transport, 5 runs (12 atoms, 7 bands): from 2 s (70 irreducible k-points) to 32 s (2,498 irreducible k-points) on 4 vCPUs (Intel Xeon), summing to 47 s.", "Together these used 66 vCPU-minutes."]}}